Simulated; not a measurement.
{"formula": "Cu4Zr7S16", "space_group": "R3m", "property": "elastic stiffness", "method": {"name": "r²SCAN, from the stresses under small strains with the atoms relaxed, at 0 K", "program": "dft", "known_error": "In our tests of r²SCAN on semiconductors and insulators without moments, the bulk modulus was typically 6% from the measured one (167 crystals), and the shear modulus 4%, mostly too high (57). The strained cells have tetrahedra with Blöchl's correction."}, "notes": ["The remaining notes are on the crystal's structure and ground state.", "r²SCAN puts Cu's and Ag's filled d levels too high, so such a compound's gap is typically 0.6 to 1.1 eV too narrow, and can close."], "caution": "Some of these results are doubtful; see the notes after them.", "values": {"bulk_modulus_GPa": null, "shear_modulus_GPa": null, "young_modulus_GPa": null, "poisson_ratio": null, "elastically_stable": null, "elastic_constants_GPa": null, "density_g_per_cm3": 4.1}, "structure": {"cell": {"a": 7.424, "c": 35.788}, "sites": [["Cu", "3a", 0, 0, 0], ["Cu", "3a", 0, 0, 0.119], ["Cu", "3a", 0, 0, 0.2866], ["Cu", "3a", 0, 0, 0.6202], ["Zr", "3a", 0, 0, 0.8099], ["Zr", "9b", 0.1616, 0.8384, 0.3891], ["Zr", "9b", 0.1676, 0.8324, 0.8931], ["S", "3a", 0, 0, 0.1845], ["S", "3a", 0, 0, 0.4304], ["S", "3a", 0, 0, 0.6838], ["S", "3a", 0, 0, 0.9341], ["S", "9b", 0.1612, 0.8388, 0.7658], ["S", "9b", 0.1678, 0.8322, 0.2642], ["S", "9b", 0.1694, 0.8306, 0.0176], ["S", "9b", 0.1743, 0.8257, 0.5178]], "relaxed_in": "r²SCAN", "starting_structure": "a guess, made by putting other elements into another crystal's structure, and relaxing or resizing it with learned potentials"}, "ground_state": {"method": "r²SCAN", "program": "dft", "energy_above_hull_meV_per_atom": 0, "magnetic_order": "none"}, "notes_on_the_results": {"notes": ["A strain of about 1% moves atoms by up to 0.38 Å, too far for the stresses to be taken as linear in it, so there are no reliable elastic constants. The crystal is very soft along that motion, or unstable. Atoms of the site Cu3, counting that element's sites in the structure's order, move furthest, one of them roughly along [120], under the strain ε₃ = −1%, ε₄ = +1.5% (x along a and y in the plane of a and b).", "A linear fit to the stresses all the same gives, in GPa, C₁₁ = 125, C₁₂ = 48.0, C₁₃ = 33.8, C₃₃ = 104, C₄₄ = −17.7, C₁₄ = −5.0 (atoms relaxed under strains of about 1%, x along a and y in the plane of a and b). By those the crystal would be mechanically unstable, but such a fit can't show that it is. These numbers may be far off, and don't count as results."]}, "run_times": {"this_property": ["r²SCAN relaxation in a fixed cell for the elastic constants, 4 runs (27 atoms, 9×9×9 k-mesh): from 2.9 min to 5.2 min (both of those: 7 steps) on 16 vCPUs (AMD EPYC), summing to 16 min."]}}